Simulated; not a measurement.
{"property": "segregation of a dopant, solute or vacancy to a planar fault", "host": "InAs", "host_structure": "zinc-blende", "fault": "intrinsic stacking fault on (1 1 1)", "guest": "Zn on a site of In, at a charge of −1", "series": ["Guests on sites of In at the intrinsic stacking fault on (1 1 1) in zinc-blende InAs"], "definition": "A segregation energy is that of the cell with the guest at a site, less that with it at the reference, 13.7 Å from the fault's middle. A negative one means that the fault binds the guest. The cell has a uniform background of opposite charge, and no free carriers. The record is for this charge alone, which needn't be the stable one. The fault is polar: in r²SCAN an electron's potential energy steps by +0.029 eV across it, as the height rises towards the cation face. So a negative guest lies 0.029 eV higher anywhere above the fault, until free carriers screen the step. Its energies are shifted to count from the crystal on the other side, with the repeated cell's own field taken out. Every method takes r²SCAN's step, so they agree more than they otherwise would. ", "method": "r²SCAN in VASP 6.6.1, with plane waves and PAW, in a fixed periodic cell of 192 sites, in which the faults lie 28 Å apart and the guest 15.0 Å from its images. The learned potential PET-MAD, which knows no charge, relaxed 20 starts, with the guest or its neighbours pushed off each site. r²SCAN relaxed every atom, from each ideal site, shaken and without symmetry. It took the PAW files As, In and Zn, and our own optimiser moved the atoms. Any Bader charges are critic2's, on VASP's grid, and any moments are within the PAW spheres. The plane waves had a cutoff of 350 eV, with Gaussian smearing of 0.01 eV, and energies are taken to zero width. The k-mesh was 2×2×1, shifted off Γ. Each final structure was run with and without spin, unless it had closed shells and a gap of over 0.4 eV, and the lower state kept. HSE06 and PBEsol repeated the main sites as single points on r²SCAN's structures, at 350 and 350 eV. The structures were scaled by 0.999 for PBEsol, which brings the pure host to that functional's own volume. HSE06 began from r²SCAN's spin, at the one k-point (¼, ¼, ¼) and with a coarser grid for the orbitals, and its energies add r²SCAN's change from those to its own mesh and grid. There is no spin–orbit coupling, and no vibration or temperature. Neighbours are listed out to 3.24 Å, or to 1.22 times the nearest one's distance if that is more. The clean fault's and the perfect crystal's values are from smaller cells, with their own meshes and cutoffs. VASP's warning BRMIX is harmless where it comes from starting a charged cell with neutral atoms' densities.", "known_errors": "No segregation energy has been checked against a measurement. Wider or longer cells moved ten guests' energies by 0.003 eV (3%) on average, and at most by 0.019. A search with about three times the starts, and harder shakes, changed one of 32 cases drawn at random by over 0.01 eV: an interstitial H, by 0.08. None of those guests had a lone pair. Any checks and tests that are quoted were made in another program, our DFT code, on like cells. On 33 cases in semiconductors, the two programs' segregation energies differed on average by 0.005 eV (2%) in r²SCAN and 0.004 (2%) in HSE06, and at most by 0.04 of 1.5 eV.", "segregation_energy_on_the_site_nearest_the_fault's_middle_eV": {"r2SCAN": 0.045, "HSE06": 0.038, "PBEsol": 0.044}, "agreement": "The methods agree on the sign. They span 0.007, or 17% of their mean size.", "lowest_site_near_the_fault": {"height_ang": -3.11, "segregation_energy_eV": {"r2SCAN": 0.022, "HSE06": 0.017, "PBEsol": 0.022}}, "sites": [{"height_ang": 0.44, "segregation_energy_eV": {"r2SCAN": 0.045, "HSE06": 0.038, "PBEsol": 0.044}, "r2SCAN": {"without_the_guest": {"stacking": "hexagonal", "neighbours_ang": "3 As at 2.656, 1 As at 2.662"}, "neighbours_ang": "3 As at 2.490, 1 As at 2.501", "move_off_the_site_ang": 0.0, "bader_charge_e": 0.6, "gap_on_a_mesh_that_misses_the_band_edges_eV": 1.16}}, {"height_ang": -3.11, "segregation_energy_eV": {"r2SCAN": 0.022, "HSE06": 0.017, "PBEsol": 0.022}, "r2SCAN": {"without_the_guest": {"stacking": "hexagonal", "neighbours_ang": "3 As at 2.656, 1 As at 2.663"}, "neighbours_ang": "3 As at 2.491, 1 As at 2.501", "move_off_the_site_ang": 0.0, "bader_charge_e": 0.6, "gap_on_a_mesh_that_misses_the_band_edges_eV": 1.18}}, {"height_ang": 3.99, "segregation_energy_eV": {"r2SCAN": 0.038}, "r2SCAN": {"without_the_guest": {"stacking": "cubic", "neighbours_ang": "4 As at 2.654"}, "neighbours_ang": "4 As at 2.487", "move_off_the_site_ang": 0.0, "bader_charge_e": 0.6, "gap_on_a_mesh_that_misses_the_band_edges_eV": 1.17}}, {"height_ang": 11.07, "segregation_energy_eV": {"r2SCAN": 0.028}, "r2SCAN": {"without_the_guest": {"stacking": "cubic", "neighbours_ang": "4 As at 2.654"}, "neighbours_ang": "4 As at 2.489", "move_off_the_site_ang": 0.0, "bader_charge_e": 0.6, "gap_on_a_mesh_that_misses_the_band_edges_eV": 1.22}}, {"height_ang": -13.73, "role": "the reference", "stands_at_eV": 0.0, "r2SCAN": {"without_the_guest": {"stacking": "cubic", "neighbours_ang": "4 As at 2.654"}, "neighbours_ang": "4 As at 2.488", "move_off_the_site_ang": 0.0, "bader_charge_e": 0.6, "gap_on_a_mesh_that_misses_the_band_edges_eV": 1.25}}], "clean_fault_r2SCAN": {"energy_mJ_per_m2": 27.8, "expansion_along_the_normal_ang": 0.015, "volume_for_each_site_ang3": 28.82}, "perfect_crystal_r2SCAN": {"space_group": "F-43m (216)", "unstrained_cell_to_which_the_indices_refer": {"a_ang": 6.131, "b_ang": 6.131, "c_ang": 6.131, "alpha": 90.0, "beta": 90.0, "gamma": 90.0}, "bulk_modulus_at_fixed_shape_and_sites_GPa": 59, "unstrained_gap_on_its_own_denser_mesh_eV": 0.04}, "structures_r2SCAN": {"about": "The atoms are those nearest the guest, in Å from it, with z along the fault's normal.", "cell_ang": [[13.006, -7.509, 0.0], [0.0, 15.018, 0.0], [0.0, 0.0, 28.333]], "at_a_height_of_0.44_ang": ["Zn 0.000 0.000 0.000", "As -2.032 -1.174 -0.829", "As 0.001 2.347 -0.830", "As 2.034 -1.174 -0.829", "As 0.003 0.000 2.501", "In -2.151 -1.243 -3.474", "In 0.001 2.485 -3.474", "In 2.152 -1.242 -3.474", "In 2.116 3.712 -0.018", "In -2.157 -3.689 -0.018", "In -4.273 -0.025 -0.018", "In -2.115 3.712 -0.018", "In -2.111 -1.220 3.511", "In 4.274 -0.025 -0.018", "In 2.158 -3.689 -0.018", "In 0.003 2.442 3.511", "In 2.117 -1.220 3.511", "As 0.000 0.000 -4.429"], "at_the_reference": ["Zn 0.000 0.000 0.000", "As 2.032 1.174 -0.823", "As -0.001 -2.348 -0.823", "As -2.034 1.174 -0.823", "As -0.001 0.000 2.489", "In 2.157 1.246 -3.460", "In 0.000 -2.491 -3.461", "In -2.158 1.246 -3.460", "In 2.114 -1.220 3.498", "In -2.115 -1.220 3.498", "In 0.000 2.442 3.498", "In 4.274 0.026 -0.019", "In 2.115 -3.714 -0.019", "In 2.159 3.689 -0.019", "In -2.115 -3.714 -0.019", "In -4.275 0.026 -0.019", "In -2.160 3.689 -0.019"]}, "run_times": ["r²SCAN relaxation of the perfect crystal, in VASP (2 atoms): 139 s on 16 vCPUs (AMD EPYC).", "r²SCAN relaxation of a fault, with single points of it and of the perfect crystal, in VASP, 2 runs (16 to 28 atoms): 176 to 426 s each on 32 vCPUs (AMD EPYC).", "a search of a guest's sites and forms on the learned potential PET-MAD (192 atoms): 107 s on 16 vCPUs (AMD EPYC).", "r²SCAN runs of the wide cell without a guest, in VASP, 2 runs (192 atoms): 732 to 2,440 s each on 32 vCPUs (AMD EPYC).", "r²SCAN relaxation and single point of a guest at one site, in VASP, 5 runs (192 atoms): 3,846 to 5,703 s each on 32 vCPUs (AMD EPYC).", "HSE06 single points on r²SCAN's structures, in VASP, 3 runs (192 atoms): 3,082 to 3,974 s each on 32 vCPUs (AMD EPYC).", "PBEsol search for the perfect crystal's volume, in VASP (2 atoms): 15 s on 16 vCPUs (AMD EPYC).", "PBEsol single points on r²SCAN's structures, in VASP, 3 runs (192 atoms): 305 to 361 s each on 32 vCPUs (AMD EPYC, Intel Xeon)."]}